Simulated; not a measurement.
{"formula": "La3GdZr4O14", "space_group": "R-3m", "property": "Bader charges", "method": {"name": "r²SCAN, with Bader's analysis of the density", "program": "our DFT code", "known_error": "In our tests on over 100 crystals, our DFT code's and VASP's mean charges of an element differed by 0.01 e in the median, and by about 0.3 e at most, in perchlorates, where our DFT code's match a calculation with all the electrons."}, "notes": ["A Bader charge is not an oxidation state: in a salt it's usually smaller, and in an alloy it also counts how the atoms share the space.", "Our own script averages the atoms' charges, and gives any maximum of the density on a bond between two like atoms of a non-metal or metalloid to those atoms.", "The remaining notes are on the crystal's structure and ground state.", "The gap in r²SCAN is typically 20 to 30% too narrow, by our tests.", "r²SCAN can choose the wrong magnetic order, or give one to a crystal that really has none."], "caution": "The crystal's structure or ground state is in some doubt; see the notes after the results.", "values": {"mean_charges_e": {"La": 2.17, "Gd": 2.21, "Zr": 2.68, "O": -1.39}, "mean_basin_volumes_Å3": {"La": 18.1, "Gd": 15.0, "Zr": 10.1, "O": 14.4}}, "structure": {"cell": {"a": 7.605, "c": 18.629}, "sites": [["La", "9d", 0.5, 0, 0.5], ["Gd", "3a", 0, 0, 0], ["Zr", "3b", 0, 0, 0.5], ["Zr", "9e", 0.5, 0, 0], ["O", "6c", 0, 0, 0.1206], ["O", "18h", 0.1386, 0.8614, 0.4443], ["O", "18h", 0.1397, 0.8603, 0.6935]], "relaxed_in": "r²SCAN", "starting_structure": "a guess, made by putting other elements into another crystal's structure, and relaxing or resizing it with learned potentials"}, "ground_state": {"method": "r²SCAN", "program": "our DFT code", "energy_above_hull_meV_per_atom": 6, "magnetic_order": "ferromagnetic", "kind_of_order_is_decided_in_this_method": false}, "notes_on_the_results": {"notes": ["The remaining notes are on the crystal's structure and ground state.", "The magnetic order is undecided, since the lowest states are too close to rank with confidence. The spins lie 7.6 Å or more apart and hardly couple, so they would be paramagnetic at all but the lowest temperatures.", "The gap depends on the order: in r²SCAN and on the same k-points, another state, with opposed spins and no net moment, has a gap that is 0.05 eV wider."]}, "run_times": {"this_property": ["Our DFT code, r²SCAN single point with Bader charges (22 atoms, 128 k-points, spin-polarised): 30 s on 16 vCPUs (Intel Xeon)."]}}